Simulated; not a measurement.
{"property": "nucleation of a metal on a surface: a small cluster, flat against heaped", "metal": "Ru", "atoms": 6, "substrate": "Cu(111)", "series": ["Ru clusters on Cu(111), by the number of atoms", "Clusters of 6 atoms on Cu(111), by the metal", "Clusters of 6 Ru atoms, by the substrate"], "slab": "The slab was cut from the bulk crystal, and its lowest 32 atoms are held. Its cell has 64 atoms.", "method": "Plane-wave PAW DFT, with a dipole correction, a 3×3 k-mesh and 0.15 eV of Gaussian smearing, from which the energies are extrapolated to none. r²SCAN+rVV10 (cutoff 450 eV) chose the structures. RPBE (420 eV) and PBEsol (420 eV) relaxed those again wherever they give a value, with no wider search. Each of these has its own lattice constant. In the DFT code each final energy had a search for lower electronic states with collinear spins, which doesn't try every magnetic order. There is no spin–orbit, zero-point or thermal term, and no vibrations were calculated. The free atom is in each method's lowest state, which needn't be the real atom's.", "search": "The learned potentials PET-MAD-S v1.6.0 and PET-OMat-S v1.0.0 (with D3) relaxed 200 random, grown and altered starts, and any that split or came within 4.3 Å of its periodic image was dropped. r²SCAN+rVV10 at 450 eV on a 2×2 k-mesh shifted off Γ began to relax 17 of their low structures, and went on with 4, of which 2 had the full settings. A potential also chose some of the relaxations' steps, but every structure here ends on DFT's own forces (at most 0.06 eV/Å, or 0.08 in the other relaxed methods).", "definitions": "A cluster is heaped if an atom sits on top of others, or stands over 1.2 Å above one and clearly further from the slab, so an upright one counts. Any other is called flat, and can be tilted, puckered or even three-dimensional. Either may be a saddle. One under which a bond of the slab has parted counts apart, as reacted. Reactions, alloying and defects weren't searched for. But for their difference, the energies are of the lower of flat and heaped, and a positive binding is a gain.", "known_errors": "This method missed our own marks against measurements. In r²SCAN+rVV10, dimers' binding on metals had a median error of 47% (0.09 eV; always guessing the measured median gives 34%), too strong in 6 of 14, with the right sign in 10 of 11 changes over 0.1 eV. Lone atoms' binding, nearly all on metals, had a median error of 26% (0.53 eV; always guessing the measured median gives 15%), too strong in 21 of 26, with the right sign in 48 of 62 changes over 0.1 eV. Whether the flat cluster of six is the lower gave the observed wetting in 50 of 59 pairs, and wrongly said 'wets' in 9 and 'does not wet' in 0, while guessing that metals alone are wetted gets 50. No nitride, silica or passivated face was among these. A search of twice the effort from another seed, on 25 random pairs of this sort, ended over 0.1 eV lower for 8 of 129 structures and as much higher for 1 (by at most 1.2 eV, or 11% of that one's binding against free atoms). It found 6 forms that the first hadn't, and missed 3. With a denser mesh (and a metal one layer thicker) or a wider sheet, the binding per atom of 12 clusters of four against free atoms moved by at most 0.09 eV (2%). Heaped less flat moved by at most 0.11 eV (10% of its mean size), but for one case whose new search missed the lowest heap, by 2.0 eV.", "doubts": ["Some of these results are doubtful; see the notes after them."], "energies_eV": {"heaped less flat, for the whole cluster (positive if flat is lower)": {"r²SCAN+rVV10": 0.46, "RPBE": 0.85, "PBEsol": 1.11}, "binding per atom, against lone adatoms": {"r²SCAN+rVV10": 1.42, "RPBE": 1.6, "PBEsol": 2.0}, "binding of the last atom, against a lone adatom": {"r²SCAN+rVV10": 2.06, "RPBE": 2.33, "PBEsol": 2.93}, "energy per atom over the bulk metal": {"r²SCAN+rVV10": 1.79, "RPBE": 1.64, "PBEsol": 1.9}, "binding per atom, against free atoms": {"r²SCAN+rVV10": 4.88, "RPBE": 4.33, "PBEsol": 5.86}, "binding against two clusters, of 4 and 2 atoms": {"r²SCAN+rVV10": 1.92, "RPBE": 2.01, "PBEsol": 2.53}, "binding against two clusters, of 3 and 3 atoms": {"r²SCAN+rVV10": 2.17, "RPBE": 2.57, "PBEsol": 3.3}}, "agreement_on_the_sign": {"heaped less flat, for the whole cluster (positive if flat is lower)": "all 3 methods agree", "binding per atom, against lone adatoms": "all 3 methods agree"}, "changes_of_form": ["The methods' values for the heaped cluster are of unlike magnetic states, whose atoms' moments sum to 11.4 μB in r²SCAN+rVV10, 8.4 μB in RPBE and 4.7 μB in PBEsol."], "structures_in_r²SCAN+rVV10": {"surface_cell_ang": [[10.07, 0.0], [5.04, 8.72]], "flat": {"shape": "planar", "raised_atoms": 0, "distances_between_neighbours_ang": [2.27, 2.3, 2.3, 2.41, 2.41, 2.42, 2.42], "each_atom's_nearest_in_the_slab_ang": ["Cu 2.47, Cu 2.57, Cu 2.57", "Cu 2.47, Cu 2.56, Cu 2.56", "Cu 2.50, Cu 2.59, Cu 2.63", "Cu 2.51, Cu 2.60, Cu 2.63", "Cu 2.50, Cu 2.59, Cu 2.63", "Cu 2.51, Cu 2.59, Cu 2.63"], "heights_over_the_clean_slab's_highest_atom_but_H_ang": [1.99, 1.99, 2.11, 2.11, 2.11, 2.11], "largest_move_of_a_slab_atom_but_H_ang": 0.21, "bader_charge_e": -0.16, "atoms'_Hirshfeld_moments_muB": [-0.6, -0.6, 1.1, 1.1, 1.1, 1.1], "moment_of_the_cell_muB": 3.4, "work_function_eV": 4.46, "binding_within_the_cluster_lifted_off_and_frozen_eV": 16.62, "binding_of_that_frozen_cluster_to_the_slab_eV": 12.65, "distance_to_its_periodic_image_ang": 5.2, "atoms_from_its_middle_ang": ["Ru 0.00 1.13 -0.08", "Ru 0.00 -1.14 -0.08", "Ru -2.41 -1.15 0.04", "Ru 2.41 1.15 0.04", "Ru 2.42 -1.15 0.04", "Ru -2.41 1.15 0.04"], "nearest_slab_atoms_ang": ["Cu 0.00 0.00 -2.28", "Cu -2.56 0.00 -2.18", "Cu 2.56 0.00 -2.18", "Cu 1.27 -2.21 -2.02", "Cu -1.27 -2.21 -2.02", "Cu 1.26 2.22 -2.03", "Cu -1.26 2.22 -2.03", "Cu 3.78 -2.18 -1.96", "Cu 3.77 2.19 -1.95", "Cu -3.77 2.19 -1.96", "Cu -3.79 -2.18 -1.96"]}, "heaped": {"shape": "three-dimensional", "raised_atoms": 1, "distances_between_neighbours_ang": [2.42, 2.42, 2.43, 2.43, 2.47, 2.57, 2.57, 2.57, 2.58, 2.59], "each_atom's_nearest_in_the_slab_ang": ["Cu 2.53, Cu 2.53, Cu 2.56", "Cu 2.47, Cu 2.55, Cu 2.76", "Cu 2.50, Cu 2.58, Cu 2.63", "Cu 2.47, Cu 2.55, Cu 2.75", "Cu 3.60", "Cu 2.50, Cu 2.59, Cu 2.62"], "heights_over_the_clean_slab's_highest_atom_but_H_ang": [1.98, 2.06, 2.12, 2.06, 3.6, 2.12], "largest_move_of_a_slab_atom_but_H_ang": 0.16, "bader_charge_e": 0.11, "atoms'_Hirshfeld_moments_muB": [1.7, 1.7, 1.9, 1.7, 2.5, 1.9], "moment_of_the_cell_muB": 12.5, "work_function_eV": 4.27, "binding_within_the_cluster_lifted_off_and_frozen_eV": 17.45, "binding_of_that_frozen_cluster_to_the_slab_eV": 11.36, "distance_to_its_periodic_image_ang": 6.1, "atoms_from_its_middle_ang": ["Ru -1.76 1.01 -0.34", "Ru -1.54 -1.41 -0.26", "Ru 0.83 -1.90 -0.20", "Ru 0.44 2.04 -0.26", "Ru -0.03 0.02 1.28", "Ru 2.06 0.24 -0.20"], "nearest_slab_atoms_ang": ["Cu -0.67 1.84 -2.47", "Cu -1.94 -0.36 -2.46", "Cu 1.97 -2.59 -2.32", "Cu 3.21 -0.43 -2.32", "Cu -0.59 -2.60 -2.30", "Cu 1.95 1.80 -2.31", "Cu -3.19 1.83 -2.30", "Cu 0.59 -0.35 -2.25", "Cu 0.67 3.96 -2.22", "Cu -3.10 -2.57 -2.22"]}}, "lone_adatom": {"binding_against_the_free_atom_eV": {"r²SCAN+rVV10": 3.45, "RPBE": 2.73, "PBEsol": 3.87}, "in_r²SCAN+rVV10": {"each_atom's_nearest_in_the_slab_ang": ["Cu 2.43, Cu 2.44, Cu 2.44"], "heights_over_the_clean_slab's_highest_atom_but_H_ang": [1.88], "largest_move_of_a_slab_atom_but_H_ang": 0.07, "bader_charge_e": 0.1, "atoms'_Hirshfeld_moments_muB": [2.6], "moment_of_the_cell_muB": 3.0, "work_function_eV": 4.37}}, "free_atom's_unpaired_electrons": {"r²SCAN+rVV10": 4.0, "RPBE": 4.0, "PBEsol": 4.0}, "bulk_metal_cohesive_energy_eV": {"r²SCAN+rVV10": 6.67, "RPBE": 5.98, "PBEsol": 7.77}, "clean_slab_in_r²SCAN+rVV10": {"work_function_eV": 4.93}, "other_runs": "Those of the lone adatom, the clean slab and the other references are in this pair's record of two atoms, and each smaller cluster's in its own.", "notes_on_the_results": {"doubts": ["The program questioned the state or energy of the heaped cluster of 5 in RPBE (unconfirmed_state)."]}, "run_times": ["search for a cluster's structures on the learned potential PET-MAD-S v1.6.0 (70 atoms): 708 s on 8 vCPUs (AMD EPYC).", "search for a cluster's structures on the learned potential PET-OMat-S v1.0.0 (70 atoms): 437 s on 8 vCPUs (AMD EPYC).", "r²SCAN+rVV10 points of a first look at a cluster (first steps chosen on PET-MAD-S v1.6.0, corrected to them), in the DFT code, 8 runs (70 atoms): 152 to 572 s each on 8 vCPUs (AMD EPYC).", "r²SCAN+rVV10 points of a first look at a cluster (first steps chosen on PET-OMat-S v1.0.0, corrected to them), in the DFT code, 9 runs (70 atoms): 144 to 515 s each on 8 vCPUs (AMD EPYC).", "r²SCAN+rVV10 points that relax a cluster (first steps chosen on PET-OMat-S v1.0.0, corrected to them), in the DFT code (70 atoms): 137 s on 8 vCPUs (AMD EPYC).", "r²SCAN+rVV10 points that relax a cluster (first steps chosen on PET-MAD-S v1.6.0, corrected to them), in the DFT code, 2 runs (70 atoms): 433 to 781 s each on 8 vCPUs (AMD EPYC).", "r²SCAN+rVV10 points that relax a cluster, with the search for lower states (first steps chosen on PET-OMat-S v1.0.0, corrected to them), in the DFT code, 2 runs (70 atoms): 972 to 1,202 s each on 16 vCPUs (AMD EPYC).", "RPBE points that relax a cluster, with the search for lower states (first steps chosen on PET-OMat-S v1.0.0, corrected to them), in the DFT code, 2 runs (70 atoms): 409 to 2,950 s each on 16 vCPUs (AMD EPYC, Intel Xeon Platinum 8259CL).", "PBEsol points that relax a cluster, with the search for lower states (first steps chosen on PET-OMat-S v1.0.0, corrected to them), in the DFT code, 2 runs (70 atoms): 327 to 1,244 s each on 16 vCPUs (AMD EPYC, Intel Xeon 6975P-C).", "r²SCAN+rVV10 single points of a cluster lifted off its slab, with the search for lower states, in the DFT code, 2 runs (6 atoms): 312 to 368 s each on 8 vCPUs (AMD EPYC)."]}